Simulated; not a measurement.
{"formula": "Ti8RhPd3", "space_group": "P4/mmm", "property": "plasma frequency and Fermi velocity", "method": {"name": "r²SCAN", "program": "The DFT code and BoltzTraP2 26.3.1", "known_error": "In our tests on 28 metals, its plasma frequencies missed the measured ones by 13% in the median and were mostly too high, most of all in the magnets Fe and FeSn, at 1.7 and 2.6 times the measured."}, "notes": ["BoltzTraP2 interpolated the bands from 288 irreducible k-points. The sums over the Fermi surface are at 300 K, without spin–orbit coupling. The plasma frequency is Drude's, unscreened. All electrons are taken to have one mean free path λ, which isn't calculated. Correlations that make electrons heavier are left out."], "values": {"plasma_frequency_eV": 3.9, "rms_fermi_velocity_1e5_m_per_s": 3.93, "resistivity_times_mean_free_path_1e-16_ohm_m2": 13.3, "lowest_plasma_frequency_eV": 2.65, "highest_plasma_frequency_eV": 4.4, "resistivity_times_mean_free_path_along_best_axis_1e-16_ohm_m2": 10.4, "resistivity_times_mean_free_path_along_worst_axis_1e-16_ohm_m2": 29.3}, "structure": {"cell": {"a": 3.084, "c": 19.877}, "sites": [["Ti", "2g", 0, 0, 0.1656], ["Ti", "2g", 0, 0, 0.3308], ["Ti", "2h", 0.5, 0.5, 0.0791], ["Ti", "2h", 0.5, 0.5, 0.4174], ["Rh", "1a", 0, 0, 0], ["Pd", "1b", 0, 0, 0.5], ["Pd", "2h", 0.5, 0.5, 0.2481]], "relaxed_in": "r²SCAN", "starting_structure": "a guess, made by putting other elements into another crystal's structure, and relaxing or resizing it with learned potentials"}, "ground_state": {"method": "r²SCAN", "program": "dft", "energy_above_hull_meV_per_atom": 4, "magnetic_order": "none"}, "notes_on_the_results": {"notes": ["The plasma frequency is 4.40 eV in the ab plane and 2.65 along c, with a root mean square of 3.90. On their own k-mesh, these sums have 0.59 states per eV and atom at the Fermi level.", "The resistivity times λ is 10.4 × 10⁻¹⁶ Ω m² in the ab plane and 29.3 along c, with a harmonic mean of 13.3."]}, "run_times": {"this_property": ["r²SCAN single point with band energies (12 atoms, 242 k-points, bands at 63 k-points): 32 s on 4 vCPUs (Intel Xeon).", "r²SCAN single point with band energies, 4 runs (12 atoms, 242 k-points): from 15 s (bands at 135 k-points) to 24 s (bands at 288 k-points) on 16 vCPUs (AMD EPYC), summing to 85 s.", "BoltzTraP2, band interpolation and Boltzmann transport, 3 runs (12 atoms): from 5 s (11 bands, 63 irreducible k-points) to 5 s (11 bands, 288 irreducible k-points) on 4 vCPUs (AMD EPYC), summing to 15 s.", "Together these used 26 vCPU-minutes."]}}